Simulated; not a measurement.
{"formula": "NiRh2Te4", "space_group": "Fd-3m", "property": "orbital make-up of the electronic states", "method": {"name": "r²SCAN, with Löwdin's projections of the states", "program": "our DFT code", "known_error": "In our tests on 61 crystals, our DFT code and VASP agreed within 0.05 eV on a centre and 1 point on a share nine times in ten, but another choice of orbitals often changes a share by 10 to 60% of itself, and typically moves a centre by 0.1 eV, or by 0.3 for an early metal's d and 0.7 for a metal's p."}, "notes": ["Our DFT code projects the states on free atoms' orbitals, made orthogonal by Löwdin's method, and our own script averages over energy, so counts and shares are approximate.", "A shell's centre is the mean energy of the middle 80% of its filled states, over all its element's atoms, and its marks are the means around their 10% and 90% points. Its count includes its share of the bonds, so a formally empty shell has one too.", "Energies are from the Fermi level, and states are counted down to −12 eV, or −17 for Te 5s and Te 5p. A shell may have gaps between its marks, so its centre is a mean and needn't be a level. Weight in a distant band can pull a mark far out, and the centre too.", "Densities of states are of both spins, and are converged to about 5%, except beside narrow peaks and in dips. Those at the Fermi level are averaged over about 0.1 eV, so beside a steep edge they take in its tail.", "The rest of the states lies in shells that aren't named, such as most elements' outer s, or in no orbital, as between the atoms. Most metals' empty p shells aren't projected on, so their neighbours' counts and shares take in part of that weight.", "These states are calculated without spin–orbit coupling, which would split Te 5p."], "caution": "The crystal's structure or ground state is in some doubt; see the notes after the results.", "values": {"filled_shells": {"Ni 3d": {"electrons_per_atom": 8.9, "centre_eV": -1.82, "lower_mark_eV": -3.5, "upper_mark_eV": -0.8}, "Rh 4d": {"electrons_per_atom": 8.3, "centre_eV": -2.9, "lower_mark_eV": -5.0, "upper_mark_eV": -1.4}, "Te 5s": {"electrons_per_atom": 1.8, "centre_eV": -11.99, "lower_mark_eV": -12.9, "upper_mark_eV": -8.6}, "Te 5p": {"electrons_per_atom": 4.1, "centre_eV": -3.8, "lower_mark_eV": -5.8, "upper_mark_eV": -1.1}}, "states_at_the_fermi_level_per_eV_per_atom": 0.34, "mean_states_per_eV_per_atom_in_ranges_from_the_fermi_level": {"−1.5 to 0 eV": 0.71, "−0.3 to 0 eV": 0.13, "0 to 0.3 eV": 0.51, "0 to 1.5 eV": 0.5}, "shares_at_the_fermi_level_percent": {"Te 5p": 57, "Rh 4d": 20, "Ni 3d": 18, "Te 5s": 1, "the rest": 3}, "states_at_the_fermi_level_per_eV_per_atom_of_its_element": {"Ni 3d": 0.44, "Rh 4d": 0.24, "Te 5s": 0.007, "Te 5p": 0.34}}, "structure": {"origin_choice": 2, "cell": {"a": 10.85}, "sites": [["Ni", "8a", 0.125, 0.125, 0.125], ["Rh", "16d", 0.5, 0.5, 0.5], ["Te", "32e", 0.2555, 0.2555, 0.2555]], "relaxed_in": "r²SCAN", "starting_structure": "a guess, made by putting other elements into another crystal's structure, and relaxing or resizing it with learned potentials"}, "ground_state": {"method": "r²SCAN", "program": "our DFT code", "energy_above_hull_meV_per_atom": 0, "magnetic_order": "none"}, "notes_on_the_results": {"notes": ["Within 1.5 eV of the Fermi level the density of states, per eV and atom and averaged over about 0.1 eV, is highest (1.65) at the lower end of that range. Within 1.5 eV of the Fermi level it is lowest (0.091) at −0.20 eV.", "The remaining notes are on the crystal's structure and ground state.", "Learned potentials relaxed some other structures of this formula and put them higher, and DFT didn't calculate them, so one may still be lower."]}, "run_times": {"this_property": ["Our DFT code, r²SCAN single point with density of states (14 atoms, 6×6×6 k-mesh, 11×11×11 k-mesh for the density of states): 22 s on 16 vCPUs (AMD EPYC)."]}}